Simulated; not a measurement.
{"series": "The head-to-tail 90° wall on (011), a twin that exchanges b and c, by the operation (a,c,b), moving so that each oxygen stays within its own tetrahedron of cations, in crystals of the fluorite family on their own lattices", "what_changes": "the crystal", "about": "These values are gathered from the members' own records, and the series may have further members that aren't given here. A pair of members is compared in the methods that have both. The methods disagree on it if two put it in opposite orders, each by more than any stated margin, and it's otherwise too close to tell if one is within that margin. Signs are counted likewise. A percentage is null where the mean size is within the margin. Agreement between methods doesn't show that they're right.", "quantities": [{"quantity": "the wall's energy, in mJ/m²", "methods_and_checks": ["Plane-wave PAW DFT at 0 K in the DFT code. r²SCAN+rVV10, r²SCAN and PBEsol each have their own structures, and the LDA and HSE06 are single points on the first's, scaled to their own lattices. No directly measured wall energy was found to check these against."], "members": [{"member": "HfO₂", "r²SCAN+rVV10": 348.8, "r²SCAN": 320.2, "PBEsol": 313.7, "LDA": 346.0, "HSE06": 306.6}, {"member": "Hf₀.₅Zr₀.₅O₂ (ordered, in planes that alternate along a)", "r²SCAN+rVV10": 291.0, "r²SCAN": 264.7, "PBEsol": 268.1, "LDA": 296.4, "HSE06": 259.1}, {"member": "Hf₀.₇₅Zr₀.₂₅O₂ (ordered, with one Zr in each 12-atom cell)", "r²SCAN+rVV10": 351.4, "r²SCAN": 323.4, "PBEsol": 316.7, "LDA": 349.6, "HSE06": 306.4}, {"member": "ZrO₂", "r²SCAN+rVV10": 273.2, "r²SCAN": 248.5, "PBEsol": 253.4, "LDA": 280.5, "HSE06": 240.4}], "agreement": {"margin": 2.0, "all methods": {"on_each_member's_sign": {"agree": 4, "disagree": 0}, "on_each_pair's_order": {"agree": 5, "disagree": 0, "too_close_to_tell": 1}}, "r²SCAN against r²SCAN+rVV10": {"on_each_member's_sign": {"agree": 4, "disagree": 0}, "on_each_pair's_order": {"agree": 6, "disagree": 0}, "mean_difference": -26.9, "mean_absolute_difference_as_percent_of_the_mean_size": 8.5, "mean_absolute_difference_in_changes_between_members_as_percent_of_their_mean_size": 4.6}, "PBEsol against r²SCAN+rVV10": {"on_each_member's_sign": {"agree": 4, "disagree": 0}, "on_each_pair's_order": {"agree": 6, "disagree": 0}, "mean_difference": -28.1, "mean_absolute_difference_as_percent_of_the_mean_size": 8.9, "mean_absolute_difference_in_changes_between_members_as_percent_of_their_mean_size": 19.7}, "LDA against r²SCAN+rVV10": {"on_each_member's_sign": {"agree": 4, "disagree": 0}, "on_each_pair's_order": {"agree": 6, "disagree": 0}, "mean_difference": 2.03, "mean_absolute_difference_as_percent_of_the_mean_size": 1.4, "mean_absolute_difference_in_changes_between_members_as_percent_of_their_mean_size": 12.8}, "HSE06 against r²SCAN+rVV10": {"on_each_member's_sign": {"agree": 4, "disagree": 0}, "on_each_pair's_order": {"agree": 5, "disagree": 0, "too_close_to_tell": 1}, "mean_difference": -38.0, "mean_absolute_difference_as_percent_of_the_mean_size": 12.0, "mean_absolute_difference_in_changes_between_members_as_percent_of_their_mean_size": 16.7}}}, {"quantity": "the barrier to one step of the whole wall, in mJ/m²", "methods_and_checks": ["Plane-wave PAW DFT at 0 K in the DFT code. r²SCAN+rVV10, r²SCAN and PBEsol each have their own structures, and the LDA and HSE06 are single points on the first's, scaled to their own lattices. These barriers are for a periodic cell, and none has been checked against a measurement. In AlN eight defects' effects on one changed by 100% of their mean size, on average, in a cell of twice the area."], "members": [{"member": "HfO₂", "r²SCAN+rVV10": 14.9, "r²SCAN": 14.3, "PBEsol": 17.4, "LDA": 19.6, "HSE06": 12.4}, {"member": "Hf₀.₅Zr₀.₅O₂ (ordered, in planes that alternate along a)", "r²SCAN+rVV10": 14.4, "r²SCAN": 12.0, "PBEsol": 15.3, "LDA": 19.5, "HSE06": 8.7}, {"member": "Hf₀.₇₅Zr₀.₂₅O₂ (ordered, with one Zr in each 12-atom cell)", "r²SCAN+rVV10": 12.8, "r²SCAN": 11.6, "PBEsol": 15.8, "LDA": 17.6, "HSE06": 10.1}, {"member": "ZrO₂", "r²SCAN+rVV10": 7.0, "r²SCAN": 6.3, "PBEsol": 8.5, "LDA": 9.4, "HSE06": 4.8}], "agreement": {"margin": 2.0, "all methods": {"on_each_member's_sign": {"agree": 4, "disagree": 0}, "on_each_pair's_order": {"agree": 3, "disagree": 0, "too_close_to_tell": 3}}, "r²SCAN against r²SCAN+rVV10": {"on_each_member's_sign": {"agree": 4, "disagree": 0}, "on_each_pair's_order": {"agree": 4, "disagree": 0, "too_close_to_tell": 2}, "mean_difference": -1.23, "mean_absolute_difference_as_percent_of_the_mean_size": 10.0, "mean_absolute_difference_in_changes_between_members_as_percent_of_their_mean_size": 23.3}, "PBEsol against r²SCAN+rVV10": {"on_each_member's_sign": {"agree": 4, "disagree": 0}, "on_each_pair's_order": {"agree": 3, "disagree": 0, "too_close_to_tell": 3}, "mean_difference": 1.97, "mean_absolute_difference_as_percent_of_the_mean_size": 16.1, "mean_absolute_difference_in_changes_between_members_as_percent_of_their_mean_size": 28.9}, "LDA against r²SCAN+rVV10": {"on_each_member's_sign": {"agree": 4, "disagree": 0}, "on_each_pair's_order": {"agree": 3, "disagree": 0, "too_close_to_tell": 3}, "mean_difference": 4.25, "mean_absolute_difference_as_percent_of_the_mean_size": 34.6, "mean_absolute_difference_in_changes_between_members_as_percent_of_their_mean_size": 32.4}, "HSE06 against r²SCAN+rVV10": {"on_each_member's_sign": {"agree": 4, "disagree": 0}, "on_each_pair's_order": {"agree": 4, "disagree": 0, "too_close_to_tell": 2}, "mean_difference": -3.28, "mean_absolute_difference_as_percent_of_the_mean_size": 26.7, "mean_absolute_difference_in_changes_between_members_as_percent_of_their_mean_size": 42.3}}}]}